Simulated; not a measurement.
{"property": "how strain changes a point defect's energies", "host": "polar Hf0.5Zr0.5O2 with its cations ordered", "formula": "HfZrO4", "defect": "C on a site of O paired with F on a site of O", "symbol": "C_O–F_O", "method": "Plane-wave PAW DFT, in a supercell of 144 sites with one k-point away from Γ, Gaussian smearing of 0.01 eV and no symmetry, at 0 K and without vibrations, dispersion or spin–orbit coupling. Each charge starts from its own lowest site, structure and spin, which a search of many sites, rebonded shapes and random moves had found in r²SCAN and HSE06, without strain and with an older build. HSE06 relaxed the atoms to 0.005 eV/Å without strain, and to 0.01 at each strain of the series. DD-r²SCAN and r²SCAN each moved the atoms again, without strain. Each method has its own lattice and elastic constants, and its cutoff's middle is 510 eV in HSE06, 570 eV in DD-r²SCAN and 570 eV in r²SCAN. DD-r²SCAN is a dielectric-dependent global hybrid on r²SCAN, whose 20.5% of exact exchange is the inverse of r²SCAN's optical permittivity. Each relaxed cell was searched for lower electronic states, with an open shell's net spin held. A strained one starts from the unstrained structure and magnetic order, so another form may come lower under strain. Dipoles come from the stress less the perfect supercell's, averaged over the defect's own symmetry. Charged formation energies have Kumagai and Oba's correction, with r²SCAN's static permittivity and its slope in the strain. Their dipoles take the band edge's own slope, in place of the program's estimated offset.", "known_error": "Against measurements, and as a share of their mean size, HSE06 missed the volumes of 12 dopants in Si, Ge, GaAs and diamond by 20% on average, the pressure shifts of 16 levels in Si, Ge, GaAs and InP by 19%, and the traceless dipoles of 6 defects in Si and diamond by 26%, with every clear sign right. Most of those levels' shifts are largely the band's own. No other host was checked, and so no oxide or nitride.", "definitions": "Strain and stress are positive in tension. The conventional cell's a lies along x and its b in the plane of x and y, and tensors are listed as xx, yy, zz, yz, xz and xy. The elastic dipole is minus the formation energy's slope in the strain, with the atoms' chemical potentials fixed. The relaxation volume is that energy's slope in the pressure, where 1 Å³ is 6.24 meV/GPa. It's the crystal's change of volume at a fixed number of sites. An atom's listed neighbours are only its nearest, and may leave out bonds that are over about a tenth longer. A charged defect's values depend on where its electrons go, and have the Fermi level tied to the valence band's top unless they name the conduction band. Where a strain splits either edge, dipoles and slopes take its mean, while the series takes the highest valence state and the lowest conduction one. Under biaxial strain the crystal is a film on the named plane with a free face, and under uniaxial stress a bar along the named direction with free sides, both by linear elasticity. The values hold only for the printed form and its copies under the host's symmetry. Any form on an unlike site or along an unlike bond wasn't strained, though it can lie close in energy and have slopes of the other sign.", "notes": ["By the search it can also take the charge -3, +3, +5 and +7, at which it wasn't strained.", "All the methods share a supercell and k-point that needn't have the host's symmetry. Where an unpaired electron has nearly equal orbitals to choose from, that can pick one or turn the dipole."], "host_crystal": {"space_group": "Pc", "a_b_c_Å": {"HSE06": [5.256, 5.046, 5.072], "DD-r²SCAN": [5.242, 5.034, 5.059], "r²SCAN": [5.265, 5.051, 5.078]}, "β_in_HSE06_degrees": 90.2, "volume_per_atom_Å3": {"HSE06": 11.21, "DD-r²SCAN": 11.13, "r²SCAN": 11.25}, "bulk_modulus_GPa": {"HSE06": 215, "DD-r²SCAN": 227, "r²SCAN": 214}, "elastic_constants_in_HSE06_GPa": {"C11": 370, "C12": 141, "C13": 105, "C22": 415, "C23": 132, "C25": 3, "C33": 406, "C35": 3, "C44": 95, "C46": -2, "C55": 88, "C66": 130}, "band_gap_eV": {"HSE06": 5.63, "DD-r²SCAN": 6.36, "r²SCAN": 4.47}, "gap_under_pressure_meV_per_GPa": {"HSE06": 10.9, "DD-r²SCAN": 13.5, "r²SCAN": 13.0}, "dipole_to_add_per_unit_charge_for_the_conduction_band_in_HSE06_eV": [-0.3, 3.6, 4.3, 0.0, 0.6, 0.0]}, "states": [{"charge": 1, "net_spin_μB": 0, "structure_in_HSE06": {"point_group_within_0.1_Å": "1", "in_words": "One C has 1 O at 1.56 Å, 2 Zr at 2.15 to 2.17 Å and 1 Hf at 2.28 Å, and lies 0.55 Å from a site of O, which in the perfect crystal has 3 neighbours at a mean 2.10 Å. One F has 2 Hf at 2.14 to 2.22 Å, 1 Zr at 2.46 Å and 1 O at 2.53 Å, and lies 0.21 Å from a site of O, which in the perfect crystal has 3 neighbours at a mean 2.11 Å. The host's other largest moves are O by 0.63 Å and Zr by 0.33 Å.", "nearest_atoms_Å": ["C -0.40 0.13 -1.40", "F 0.38 -0.15 1.40", "O 1.12 0.48 -1.40", "Hf 1.27 1.71 1.99", "Zr 0.89 -1.41 -0.65", "Zr -1.73 1.64 -0.60", "Hf -1.51 -1.15 1.98", "Hf -1.32 -1.05 -3.12", "O -0.40 -2.44 0.68"]}, "Bader_charges_and_volumes_in_HSE06": "C -1.07 e and 13.2 Å³; F -0.83 e and 11.2 Å³; the perfect host's Hf +2.78 e and 9.7 Å³; the perfect host's O -1.38 e and 11.9 Å³; the perfect host's Zr +2.74 e and 9.8 Å³", "elastic_dipole_eV": {"HSE06": [4.2, 12.9, 13.5, 2.4, 1.0, -0.1], "DD-r²SCAN": [3.8, 13.0, 13.7, 2.3, 1.0, -0.7], "r²SCAN": [3.9, 12.6, 13.2, 2.2, 0.9, -0.7]}, "relaxation_volume_Å3": {"HSE06": 7.3, "DD-r²SCAN": 7.0, "r²SCAN": 7.2}, "relaxation_volume_with_the_Fermi_level_at_the_conduction_band_Å3": {"HSE06": 9.1, "DD-r²SCAN": 9.2, "r²SCAN": 9.3}, "slopes_of_the_formation_energy": {"meV_per_%_of_biaxial_strain": {"(0 0 1)": {"HSE06": -93, "DD-r²SCAN": -85, "r²SCAN": -85}}, "meV_per_%_of_strain_under_uniaxial_stress": {"[1 0 0]": {"HSE06": 17, "DD-r²SCAN": 25, "r²SCAN": 22}}}}, {"charge": -1, "net_spin_μB": 0, "structure_in_HSE06": {"point_group_within_0.1_Å": "1", "in_words": "One C has 2 Zr at 2.09 to 2.14 Å and 2 Hf at 2.11 to 2.14 Å, and lies on a site of O, which in the perfect crystal has 4 neighbours at a mean 2.19 Å. One F has 1 Zr at 2.08 Å, 1 Hf at 2.29 Å and 1 Zr at 2.37 Å, and lies 0.17 Å from a site of O, which in the perfect crystal has 3 neighbours at a mean 2.10 Å.", "nearest_atoms_Å": ["C 0.36 1.22 -0.25", "F -0.35 -1.22 0.23", "Zr -1.26 -2.90 1.05", "Zr 1.50 0.02 1.02", "Hf 1.75 2.23 -1.48", "Zr -1.12 2.21 0.95", "Hf -0.81 0.06 -1.60"]}, "Bader_charges_and_volumes_in_HSE06": "C -1.90 e and 14.2 Å³; F -0.83 e and 11.2 Å³", "elastic_dipole_eV": {"HSE06": [4.8, 12.2, 12.1, -1.1, 0.8, 4.5], "DD-r²SCAN": [5.4, 12.9, 12.8, -1.1, 0.6, 4.6], "r²SCAN": [4.8, 12.0, 12.1, -1.1, 0.6, 4.4]}, "relaxation_volume_Å3": {"HSE06": 7.0, "DD-r²SCAN": 7.2, "r²SCAN": 7.1}, "relaxation_volume_with_the_Fermi_level_at_the_conduction_band_Å3": {"HSE06": 5.2, "DD-r²SCAN": 5.0, "r²SCAN": 5.0}, "slopes_of_the_formation_energy": {"meV_per_%_of_biaxial_strain": {"(0 0 1)": {"HSE06": -99, "DD-r²SCAN": -106, "r²SCAN": -96}}, "meV_per_%_of_strain_under_uniaxial_stress": {"[1 0 0]": {"HSE06": 7, "DD-r²SCAN": 7, "r²SCAN": 9}}}}, {"charge": -2, "net_spin_μB": 1, "structure_in_HSE06": {"point_group_within_0.04_Å": "1", "in_words": "One C has 2 Zr at 2.08 to 2.14 Å and 2 Hf at 2.12 to 2.14 Å, and lies on a site of O, which in the perfect crystal has 4 neighbours at a mean 2.19 Å. One F has 1 Zr at 2.13 Å, 1 Hf at 2.27 Å and 1 Zr at 2.37 Å, and lies 0.19 Å from a site of O, which in the perfect crystal has 3 neighbours at a mean 2.10 Å. The largest moments, in μB, are 0.45 on Zr.", "nearest_atoms_Å": ["C 0.36 1.23 -0.23", "F -0.35 -1.23 0.22", "Zr 1.49 0.02 1.03", "Hf 1.75 2.24 -1.48", "Zr -1.35 -2.89 1.12", "Zr -1.12 2.22 0.96", "Hf -0.82 0.06 -1.58"]}, "Bader_charges_and_volumes_in_HSE06": "C -1.90 e and 14.2 Å³; F -0.84 e and 11.3 Å³", "elastic_dipole_eV": {"HSE06": [5.3, 18.0, 18.7, -2.6, 0.7, 2.6], "DD-r²SCAN": [6.3, 19.6, 20.2, -2.7, 0.4, 2.7], "r²SCAN": [5.4, 17.0, 18.8, -2.4, 0.3, 2.6]}, "relaxation_volume_Å3": {"HSE06": 10.0, "DD-r²SCAN": 10.6, "r²SCAN": 10.1}, "relaxation_volume_with_the_Fermi_level_at_the_conduction_band_Å3": {"HSE06": 6.5, "DD-r²SCAN": 6.3, "r²SCAN": 5.9}, "slopes_of_the_formation_energy": {"meV_per_%_of_biaxial_strain": {"(0 0 1)": {"HSE06": -124, "DD-r²SCAN": -138, "r²SCAN": -112}}, "meV_per_%_of_strain_under_uniaxial_stress": {"[1 0 0]": {"HSE06": 30, "DD-r²SCAN": 32, "r²SCAN": 29}}}}], "levels": [{"transition": "(+1/-1)", "notes": ["These charges' lowest forms are different centres, on unlike sites, along unlike axes or with their parts exchanged. So this level and its shifts hold only if the defect can move from one to the other."], "above_the_valence_band_eV": {"HSE06": 2.9, "DD-r²SCAN": 3.22, "r²SCAN": 2.04}, "growth_of_its_distance_from_the_valence_band_meV_per_GPa": {"HSE06": -1, "DD-r²SCAN": 0, "r²SCAN": 0}, "growth_of_its_distance_from_the_conduction_band_meV_per_GPa": {"HSE06": 12, "DD-r²SCAN": 13, "r²SCAN": 13}}, {"transition": "(-1/-2)", "notes": ["In r²SCAN it lies outside the gap."], "above_the_valence_band_eV": {"HSE06": 5.53, "DD-r²SCAN": 5.98, "r²SCAN": 4.67}, "growth_of_its_distance_from_the_valence_band_meV_per_GPa": {"HSE06": 19, "DD-r²SCAN": 22, "r²SCAN": 19}, "growth_of_its_distance_from_the_conduction_band_meV_per_GPa": {"HSE06": -8, "DD-r²SCAN": -8, "r²SCAN": -6}}], "agreement_of_the_methods": "Each of the defect's volumes and slopes has 3 methods. Of the 15 that aren't close to zero, they agree on every sign, and their range is a median 9% of the largest size. They agree on the order of the charges' volumes.", "series_in_HSE06": {"hydrostatic_pressure": {"volume_change_%": [-1.5, 0.0, 1.5], "pressure_GPa": [3.38, 0.0, -3.06], "band_gap_eV": [5.668, 5.627, 5.598], "charge_+1": {"change_in_formation_energy_meV": [144, 0, -151], "the_same_at_the_conduction_band_meV": [185, 0, -179], "mean_distance_from_C_to_its_1_nearest_O_Å": [1.561, 1.557, 1.553], "mean_distance_from_F_to_its_2_nearest_Hf_Å": [2.167, 2.177, 2.187]}, "charge_-1": {"change_in_formation_energy_meV": [147, 0, -134], "mean_distance_from_C_to_its_2_nearest_Zr_Å": [2.105, 2.116, 2.127], "mean_distance_from_F_to_its_1_nearest_Zr_Å": [2.071, 2.077, 2.083]}, "charge_-2": {"change_in_formation_energy_meV": [212, 0, -193], "mean_distance_from_C_to_its_2_nearest_Zr_Å": [2.103, 2.114, 2.125], "mean_distance_from_F_to_its_2_nearest_Zr_Å": [2.23, 2.249, 2.269]}, "(+1/-1)_between_different_centres_above_the_valence_band_eV": [2.901, 2.899, 2.908], "(-1/-2)_above_the_valence_band_eV": [5.6, 5.534, 5.476]}, "biaxial_strain_on_(0 0 1)": {"strain_%": [-2.0, -1.0, 0.0, 1.0, 2.0], "stress_GPa": [-10.21, -4.89, 0.0, 4.36, 8.01], "volume_change_per_unit_strain": 1.42, "band_gap_eV": [5.648, 5.638, 5.627, 5.625, 5.643], "rise_of_the_valence_top_beyond_its_mean_slope_meV": [0, -1, 0, -4, -19], "charge_+1": {"change_in_formation_energy_meV": [159, 85, 0, -98, -208], "the_same_at_the_conduction_band_meV": [180, 97, 0, -100, -191], "mean_distance_from_C_to_its_1_nearest_O_Å": [1.563, 1.561, 1.557, 1.552, 1.547], "mean_distance_from_F_to_its_2_nearest_Hf_Å": [2.141, 2.159, 2.177, 2.196, 2.216]}, "charge_-1": {"change_in_formation_energy_meV": [207, 104, 0, -95, -171], "mean_distance_from_C_to_its_2_nearest_Zr_Å": [2.095, 2.105, 2.116, 2.127, 2.139], "mean_distance_from_F_to_its_1_nearest_Zr_Å": [2.058, 2.068, 2.077, 2.085, 2.091]}, "charge_-2": {"change_in_formation_energy_meV": [243, 126, 0, -118, -212], "mean_distance_from_C_to_its_2_nearest_Zr_Å": [2.094, 2.103, 2.114, 2.125, 2.137], "mean_distance_from_F_to_its_2_nearest_Zr_Å": [2.203, 2.225, 2.249, 2.273, 2.301]}, "(+1/-1)_between_different_centres_above_the_valence_band_eV": [2.923, 2.909, 2.899, 2.901, 2.918], "(-1/-2)_above_the_valence_band_eV": [5.57, 5.556, 5.534, 5.511, 5.494]}, "uniaxial_stress_along_[1 0 0]": {"strain_%": [-1.0, 0.0, 1.0], "stress_GPa": [-3.24, 0.0, 2.98], "volume_change_per_unit_strain": 0.55, "band_gap_eV": [5.607, 5.627, 5.648], "charge_+1": {"change_in_formation_energy_meV": [-21, 0, 14], "the_same_at_the_conduction_band_meV": [-40, 0, 36], "mean_distance_from_C_to_its_1_nearest_O_Å": [1.559, 1.557, 1.555], "mean_distance_from_F_to_its_2_nearest_Hf_Å": [2.172, 2.177, 2.182]}, "charge_-1": {"change_in_formation_energy_meV": [-6, 0, 9], "mean_distance_from_C_to_its_2_nearest_Zr_Å": [2.109, 2.116, 2.122], "mean_distance_from_F_to_its_1_nearest_Zr_Å": [2.08, 2.077, 2.075]}, "charge_-2": {"change_in_formation_energy_meV": [-28, 0, 30], "mean_distance_from_C_to_its_2_nearest_Zr_Å": [2.108, 2.114, 2.12], "mean_distance_from_F_to_its_2_nearest_Zr_Å": [2.242, 2.249, 2.256]}, "(+1/-1)_between_different_centres_above_the_valence_band_eV": [2.907, 2.899, 2.897], "(-1/-2)_above_the_valence_band_eV": [5.513, 5.534, 5.556]}}, "run_times": ["HSE06 relaxation and search for lower states of the perfect supercell, in the DFT code (144 atoms): 38 s on one H100.", "HSE06 relaxation and search for lower states, in the DFT code, 3 runs (144 atoms): 38 to 48 s each on one H200.", "HSE06 relaxations and searches for lower states under strain of the perfect supercell, in the DFT code, 2 runs (144 atoms): 71 to 140 s each on one H200.", "HSE06 relaxations and searches for lower states under strain of the perfect supercell, in the DFT code (144 atoms): 72 s on one H100.", "HSE06 relaxations and searches for lower states under strain, in the DFT code, 3 runs (144 atoms): 251 to 311 s each on one H200.", "DD-r²SCAN relaxation and search for lower states of the perfect supercell, in the DFT code (144 atoms): 51 s on one H100.", "DD-r²SCAN relaxation and search for lower states, in the DFT code, 3 runs (144 atoms): 48 to 75 s each on one H200.", "r²SCAN relaxation and search for lower states of the perfect supercell, in the DFT code (144 atoms): 185 s on 8 vCPUs (AMD EPYC).", "r²SCAN relaxation and search for lower states, in the DFT code, 3 runs (144 atoms): 281 to 703 s each on 8 vCPUs (AMD EPYC, Intel Xeon)."]}